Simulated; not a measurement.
{"material": "F-43m ErNiSb(100) on P4/nmm CaHBr(001)", "family": "junctions of semiconductors and insulators", "design": {"substrate": "CaHBr", "film": "ErNiSb", "fit": 1}, "method": "One abrupt interface between two stoichiometric slabs in vacuum, at 0 K, with the film strained to the substrate. Indices are on the axes of each space group's standard setting. Each crystal was relaxed beforehand in r²SCAN+rVV10 in VASP. The learned potential PET-MAD ranked its faces and endings, and with D3 chose the arrangement, and but for magnetic metals and some other magnets set the film's thinning and inner displacements and each slab's far face, which DFT holds as they are. r²SCAN+rVV10 in our DFT code (PAW, 480 eV, dipole correction) relaxed up to 6 Å on each side of the interface, and the same atoms of each slab alone, for up to three pairs of endings. The values are those of the pair with the highest work of separation less the cost of its two cuts, which is the potential's less what the bare slabs gain in DFT. Band edges are those of the unstrained bulk crystals in HSE06, plus any spin–orbit shift from r²SCAN in VASP, lined up by the atoms' potentials in each slab's middle, and followed to the interface along any field there.", "check_against_measurements": {"summary": "The valence offsets were compared with published measurements on 103 pairs, whatever face was measured, and the conduction offsets on 40, many of them derived from measured gaps. They were 0.91 and 0.93 eV off (root mean square). Half of the valence offsets were within 0.38 eV, but 19 missed by over 1 eV, and the worst by 3.9 eV. Sorted afterwards, those with a face that is said to be made neutral by a partly filled plane, or with a warning of a field, did no better than predicting no change, and those with a gap of over 6 eV were about 1.2 eV off. The work and the dipole are unchecked. About a fifth of the library was added after this comparison: most of its magnets, ordered alloys and semimetals, every crystal of over 24 atoms, and those with Pr, Nd or a noble gas.", "properties": {"valence offset": {"bar": "missed, with a mean error in a change of 0.92 eV, against a bar of 0.35 and 1.76 for predicting no change", "least_change_taken_as_resolved": "0.95 eV"}, "conduction offset": {"bar": "missed, with a mean error in a change of 0.70 eV, against a bar of 0.35 and 1.42 for predicting no change", "least_change_taken_as_resolved": "0.95 eV"}}}, "known_limit": "Where our DFT code holds a lanthanide's 4f shell in the core, it uses pslibrary's PAW files with an added f projector. That projector was set by agreement with VASP, so a repeat in VASP isn't wholly independent.", "warnings": ["The 4f electrons of Er are held in the core, as for a trivalent atom, by pslibrary's PAW files with an added f projector that was set by agreement with VASP.", "Nothing tests how far the two crystals would react in time, or whether this interface could be grown. Other faces, endings or oxygen contents can give very different values."], "caution": "Some of these results are doubtful; see the notes after them.", "substrate": {"formula": "CaHBr", "space_group": "P4/nmm", "lattice_lengths_A": [3.84, 3.84, 7.88], "face": "(001)", "cells_in_the_ending": 1, "outer_planes_before_relaxing": "Br, Ca at 1.3 Å, H₂ at 2.6 Å", "on_the_relaxed_bare_face": "each element's outermost atom lies at a depth of 0.0 Å for Br, 1.4 Å for Ca and 2.6 Å for H", "hse06_gap_eV": 5.15, "r2scan_rvv10_gap_without_spin_orbit_coupling_eV": 4.43, "spin_orbit_coupling_included": true, "bare_ionisation_energy_eV": 7.41, "bare_electron_affinity_eV": 2.26}, "film": {"formula": "ErNiSb", "space_group": "F-43m", "lattice_lengths_A": [6.252, 6.252, 6.252], "face": "(100)", "cells_in_the_ending": 2, "outer_planes_before_relaxing": "Ni, Er₂Sb₂ at 1.6 Å", "on_the_relaxed_bare_face": "each element's outermost atom lies at a depth of 0.0 Å for Ni, 1.2 Å for Sb and 1.3 Å for Er", "note": "The lattice lengths are the unstrained crystal's, and the bare levels the strained film's.", "hse06_gap_eV": 0.4, "r2scan_rvv10_gap_without_spin_orbit_coupling_eV": 0.38, "spin_orbit_coupling_included": true, "bare_ionisation_energy_eV": 3.74, "bare_electron_affinity_eV": 3.34}, "fit": "4 cells of ErNiSb(100) on 5 of CaHBr(001), with [01-1] along [120], in 73.7 Å² and 186 atoms; the film is strained by −2.9% and −2.9% in the plane and +1.6% along its normal", "values": {"valence_offset_eV": 4.21, "conduction_offset_eV": -0.54, "work_of_separation_J_per_m2": 0.48, "shortest_distance_across_A": 2.42, "interface_dipole_eV": 0.54, "alignment": "straddling (type I), with the lower conduction edge in ErNiSb and the higher valence edge in ErNiSb"}, "standard_errors": {}, "definitions": {"valence_offset_eV": "The film's valence edge less the substrate's.", "conduction_offset_eV": "The film's conduction edge less the substrate's.", "work_of_separation_J_per_m2": "The energy to part the interface into two relaxed slabs, with the film still strained.", "shortest_distance_across_A": "The shortest distance between an atom of the substrate and one of the film.", "interface_dipole_eV": "How far joining raises the film's levels against the substrate's, from where a common vacuum level puts them."}, "search": ["the learned potential PET-MAD, with D3's dispersion, relaxed 32 placings, and has a work of separation of 0.55 J/m² for this one", "CaHBr ends, before relaxing and in one cell of its face, in Br, Ca at 1.3 Å, H₂ at 2.6 Å", "ErNiSb(100) is made neutral by a partly filled outer plane, and ends, before relaxing and in 2 cells of its face, in Ni, Er₂Sb₂ at 1.6 Å", "the potential has no spin, and was given Y in place of Er"], "other_endings": [], "bonding": "shortest distance across 2.42 Å (Ni–Br, the film's atom first); contacts within 1.17 times their covalent radii and 0.7 Å of both atoms' shortest: Ni–Br 2.7 per nm² at 2.42–2.43 Å, Er–Br 2.7 per nm² at 3.34–3.37 Å", "structure": {"cell_A": [[3.84, 7.681, 0.0], [-7.681, 3.84, 0.0], [0.0, 0.0, 61.44]], "symbols": "Br Ca H H Ca Br Br Ca H H Ca Br Br Ca H H Ca Br Br Ca H H Ca Br Br Ca H H Ca Br Br Ca H H Ca Br Br Ca H H Ca Br Br Ca H H Ca Br Br Ca H H Ca Br Br Ca H H Ca Br Br Ca H H Ca Br Br Ca H H Ca Br Br Ca H H Ca Br Br Ca H H Ca Br Br Ca H H Ca Br Ni Er Sb Er Sb Ni Ni Er Sb Er Sb Ni Ni Er Sb Er Sb Ni Ni Er Sb Er Sb Ni Ni Er Sb Er Sb Ni Ni Er Sb Er Sb Ni Ni Er Sb Er Sb Ni Ni Er Sb Er Sb Ni Ni Er Sb Er Sb Ni Ni Er Sb Er Sb Ni Ni Er Sb Er Sb Ni Ni Er Sb Er Sb Ni Ni Er Sb Er Sb Ni Ni Er Sb Er Sb Ni Ni Er Sb Er Sb Ni Ni Er Sb Er Sb Ni", "substrate_atoms": 90, "positions_from_the_learned_potential_A": [[-1.92, 3.84, 6.68], [-3.84, 5.76, 8.03], [-3.84, 3.84, 9.32], [-1.93, 5.76, 9.32], [-1.93, 3.84, 10.61], [-3.84, 5.76, 11.91], [-1.92, 3.84, 14.58], [-3.84, 5.76, 15.9], [-3.84, 3.84, 17.19], [-1.92, 5.76, 17.19], [-1.92, 3.84, 18.48], [-3.84, 5.76, 19.79], [-1.92, 3.84, 22.46], [-3.84, 5.77, 23.72], [-3.84, 3.84, 25.06], [-1.92, 5.77, 25.07], [-1.92, 3.84, 26.28], [-3.85, 5.84, 27.61], [-1.92, 7.69, 6.68], [-3.84, 9.6, 8.03], [-3.84, 7.68, 9.32], [-1.93, 9.6, 9.32], [-1.93, 7.68, 10.61], [-3.84, 9.6, 11.91], [-1.92, 7.68, 14.58], [-3.84, 9.6, 15.9], [-3.84, 7.68, 17.19], [-1.92, 9.6, 17.19], [-1.92, 7.68, 18.48], [-3.84, 9.6, 19.79], [-1.92, 7.68, 22.46], [-3.84, 9.6, 23.72], [-3.83, 7.69, 25.04], [-1.89, 9.59, 25.05], [-1.91, 7.7, 26.34], [-3.84, 9.59, 27.62], [-5.76, 3.84, 6.68], [-0.0, 1.92, 8.03], [-0.0, 0.0, 9.32], [-5.77, 5.76, 9.32], [-5.77, 3.84, 10.61], [0.0, 1.92, 11.91], [-5.76, 3.84, 14.58], [0.0, 1.92, 15.9], [0.0, 0.0, 17.19], [-5.76, 5.76, 17.19], [-5.76, 3.84, 18.48], [0.0, 1.92, 19.79], [-5.76, 3.84, 22.46], [-0.01, 1.91, 23.72], [3.83, 7.66, 25.04], [-5.76, 5.76, 25.07], [-5.77, 3.8, 26.25], [0.0, 1.81, 27.61], [1.92, 3.84, 6.68], [-0.0, 5.76, 8.03], [-0.0, 3.84, 9.32], [1.91, 5.76, 9.32], [1.91, 3.84, 10.61], [-0.0, 5.76, 11.91], [1.92, 3.84, 14.58], [-0.0, 5.76, 15.9], [0.0, 3.84, 17.19], [1.92, 5.76, 17.19], [1.92, 3.84, 18.48], [-0.0, 5.76, 19.79], [1.92, 3.84, 22.46], [-0.01, 5.77, 23.71], [-0.0, 3.83, 25.06], [1.89, 5.77, 25.05], [1.93, 3.87, 26.25], [-0.06, 5.69, 27.77], [1.92, 7.69, 6.68], [-3.84, 1.92, 8.03], [-0.0, 7.68, 9.32], [-1.93, 1.92, 9.32], [1.91, 7.68, 10.61], [0.0, 9.6, 11.91], [1.92, 7.68, 14.58], [0.0, 9.6, 15.9], [0.0, 7.68, 17.19], [-1.92, 1.92, 17.19], [1.92, 7.68, 18.48], [0.0, 9.6, 19.79], [1.92, 7.68, 22.46], [0.01, 9.59, 23.71], [-0.0, 7.68, 25.09], [-1.93, 1.91, 25.07], [1.91, 7.66, 26.32], [-3.77, 1.97, 27.77], [-4.77, 2.83, 54.76], [-3.77, 4.83, 53.45], [-6.67, 3.79, 53.46], [0.0, 2.77, 53.46], [-2.86, 1.89, 53.46], [-5.72, 5.72, 51.83], [-3.8, 9.55, 51.83], [-4.77, 7.64, 50.24], [0.03, 2.83, 50.24], [-6.68, 3.79, 50.24], [-3.8, 4.76, 50.24], [-4.77, 2.83, 48.64], [-0.93, 0.91, 48.64], [1.95, 6.67, 47.05], [-6.69, 3.79, 47.05], [0.03, 2.83, 47.05], [-2.85, 1.87, 47.05], [-5.73, 5.71, 45.46], [-3.81, 9.55, 45.46], [-2.85, 1.87, 43.87], [0.03, 2.83, 43.87], [-6.69, 3.79, 43.87], [1.95, 6.67, 43.87], [-4.77, 2.83, 42.28], [-0.93, 0.91, 42.28], [-3.81, 4.75, 40.69], [-6.69, 3.79, 40.69], [0.03, 2.83, 40.69], [-4.77, 7.63, 40.69], [-5.73, 5.71, 39.11], [-3.81, 9.55, 39.11], [-2.85, 1.87, 37.52], [0.03, 2.83, 37.52], [-6.69, 3.79, 37.52], [1.95, 6.67, 37.52], [-4.77, 2.83, 35.93], [-0.93, 0.91, 35.93], [1.95, 6.68, 34.31], [-6.68, 3.79, 34.33], [-1.89, 8.59, 34.31], [-2.86, 1.88, 34.3], [-5.73, 5.72, 32.76], [-3.81, 9.55, 32.71], [-2.96, 1.93, 31.0], [0.0, 2.8, 31.21], [-6.6, 3.75, 31.11], [-3.79, 4.79, 31.21], [-0.86, 0.93, 29.67], [0.99, 4.76, 54.76], [2.0, 6.75, 53.45], [-0.91, 5.71, 53.46], [-1.92, 8.53, 53.46], [-4.78, 7.65, 53.46], [0.04, 7.64, 51.83], [-1.88, 3.79, 51.83], [-2.85, 1.88, 50.24], [-1.89, 8.59, 50.24], [-0.92, 5.71, 50.24], [1.96, 6.68, 50.24], [0.99, 4.75, 48.64], [-2.85, 6.67, 48.64], [-3.81, 4.75, 47.05], [-0.93, 5.71, 47.05], [-1.89, 8.59, 47.05], [-4.77, 7.63, 47.05], [0.03, 7.63, 45.46], [-1.89, 3.79, 45.46], [-4.77, 7.63, 43.87], [-1.89, 8.59, 43.87], [-0.93, 5.71, 43.87], [-3.81, 4.75, 43.87], [0.99, 4.75, 42.28], [-2.85, 6.67, 42.28], [1.95, 6.67, 40.69], [-0.93, 5.71, 40.69], [-1.89, 8.59, 40.69], [-2.85, 1.87, 40.69], [0.03, 7.63, 39.11], [-1.89, 3.79, 39.11], [-4.77, 7.63, 37.52], [-1.89, 8.59, 37.52], [-0.93, 5.71, 37.52], [-3.81, 4.75, 37.52], [0.99, 4.75, 35.93], [-2.85, 6.67, 35.93], [-3.8, 4.76, 34.35], [-0.92, 5.71, 34.3], [0.02, 2.83, 34.35], [-4.78, 7.64, 34.33], [0.03, 7.64, 32.67], [-1.89, 3.79, 32.73], [-4.87, 7.68, 31.11], [-1.93, 8.52, 31.08], [-0.83, 5.66, 31.0], [1.98, 6.75, 31.08], [-2.93, 6.66, 29.67]], "relaxed_positions_A": [[-1.92, 3.84, 6.68], [-3.84, 5.76, 8.03], [-3.84, 3.84, 9.32], [-1.93, 5.76, 9.32], [-1.93, 3.84, 10.61], [-3.84, 5.76, 11.91], [-1.92, 3.84, 14.58], [-3.84, 5.76, 15.9], [-3.84, 3.84, 17.19], [-1.92, 5.76, 17.19], [-1.92, 3.84, 18.48], [-3.84, 5.76, 19.79], [-1.92, 3.84, 22.46], [-3.83, 5.77, 23.77], [-3.84, 3.84, 25.06], [-1.91, 5.77, 25.07], [-1.92, 3.84, 26.31], [-3.87, 5.84, 27.6], [-1.92, 7.69, 6.68], [-3.84, 9.6, 8.03], [-3.84, 7.68, 9.32], [-1.93, 9.6, 9.32], [-1.93, 7.68, 10.61], [-3.84, 9.6, 11.91], [-1.92, 7.68, 14.58], [-3.84, 9.6, 15.9], [-3.84, 7.68, 17.19], [-1.92, 9.6, 17.19], [-1.92, 7.68, 18.48], [-3.84, 9.6, 19.79], [-1.92, 7.68, 22.46], [-3.84, 9.6, 23.78], [-3.83, 7.69, 25.04], [-1.88, 9.58, 25.07], [-1.92, 7.69, 26.42], [-3.84, 9.6, 27.6], [-5.76, 3.84, 6.68], [-0.0, 1.92, 8.03], [-0.0, 0.0, 9.32], [-5.77, 5.76, 9.32], [-5.77, 3.84, 10.61], [0.0, 1.92, 11.91], [-5.76, 3.84, 14.58], [0.0, 1.92, 15.9], [0.0, 0.0, 17.19], [-5.76, 5.76, 17.19], [-5.76, 3.84, 18.48], [0.0, 1.92, 19.79], [-5.76, 3.84, 22.46], [-0.01, 1.9, 23.77], [3.83, 7.66, 25.04], [-5.76, 5.76, 25.06], [-5.76, 3.81, 26.28], [0.02, 1.83, 27.59], [1.92, 3.84, 6.68], [-0.0, 5.76, 8.03], [-0.0, 3.84, 9.32], [1.91, 5.76, 9.32], [1.91, 3.84, 10.61], [0.0, 5.76, 11.91], [1.92, 3.84, 14.58], [0.0, 5.76, 15.9], [0.0, 3.84, 17.19], [1.92, 5.76, 17.19], [1.92, 3.84, 18.48], [0.0, 5.76, 19.79], [1.92, 3.84, 22.46], [-0.01, 5.77, 23.76], [-0.01, 3.84, 25.07], [1.88, 5.77, 25.07], [1.92, 3.87, 26.28], [-0.08, 5.68, 27.77], [1.92, 7.69, 6.68], [-3.84, 1.92, 8.03], [-0.0, 7.68, 9.32], [-1.93, 1.92, 9.32], [1.91, 7.68, 10.61], [0.0, 9.6, 11.91], [1.92, 7.68, 14.58], [0.0, 9.6, 15.9], [0.0, 7.68, 17.19], [-1.92, 1.92, 17.19], [1.92, 7.68, 18.48], [0.0, 9.6, 19.79], [1.92, 7.68, 22.46], [0.01, 9.58, 23.76], [-0.0, 7.68, 25.12], [-1.93, 1.91, 25.07], [1.92, 7.66, 26.41], [-3.76, 1.98, 27.77], [-4.77, 2.84, 54.67], [-3.77, 4.84, 53.36], [-6.67, 3.8, 53.37], [0.0, 2.77, 53.37], [-2.86, 1.89, 53.37], [-5.73, 5.72, 51.74], [-3.81, 9.56, 51.74], [-4.77, 7.65, 50.15], [0.03, 2.84, 50.15], [-6.68, 3.8, 50.15], [-3.8, 4.77, 50.15], [-4.77, 2.84, 48.55], [-0.93, 0.92, 48.55], [1.95, 6.68, 46.96], [-6.69, 3.8, 46.96], [0.03, 2.84, 46.96], [-2.85, 1.88, 46.96], [-5.73, 5.72, 45.37], [-3.81, 9.56, 45.37], [-2.85, 1.88, 43.78], [0.03, 2.84, 43.78], [-6.69, 3.8, 43.78], [1.95, 6.68, 43.78], [-4.77, 2.84, 42.19], [-0.93, 0.92, 42.19], [-3.81, 4.76, 40.6], [-6.69, 3.8, 40.6], [0.03, 2.84, 40.6], [-4.77, 7.64, 40.6], [-5.73, 5.72, 39.02], [-3.81, 9.56, 39.02], [-2.85, 1.88, 37.43], [0.03, 2.84, 37.43], [-6.69, 3.8, 37.43], [1.95, 6.68, 37.43], [-4.77, 2.84, 35.84], [-0.93, 0.92, 35.84], [1.95, 6.7, 34.24], [-6.68, 3.79, 34.27], [-1.89, 8.59, 34.24], [-2.86, 1.88, 34.24], [-5.73, 5.72, 32.74], [-3.81, 9.56, 32.68], [-2.93, 1.92, 31.03], [0.02, 2.83, 31.16], [-6.62, 3.77, 31.12], [-3.8, 4.77, 31.16], [-0.87, 0.96, 29.67], [0.99, 4.76, 54.67], [1.99, 6.76, 53.36], [-0.91, 5.72, 53.37], [-1.92, 8.54, 53.37], [-4.78, 7.65, 53.37], [0.04, 7.64, 51.74], [-1.89, 3.8, 51.74], [-2.85, 1.89, 50.15], [-1.89, 8.6, 50.15], [-0.92, 5.72, 50.15], [1.96, 6.69, 50.15], [0.99, 4.76, 48.55], [-2.85, 6.68, 48.55], [-3.81, 4.76, 46.96], [-0.93, 5.72, 46.96], [-1.89, 8.6, 46.96], [-4.77, 7.64, 46.96], [0.03, 7.64, 45.37], [-1.89, 3.8, 45.37], [-4.77, 7.64, 43.78], [-1.89, 8.6, 43.78], [-0.93, 5.72, 43.78], [-3.81, 4.76, 43.78], [0.99, 4.76, 42.19], [-2.85, 6.68, 42.19], [1.95, 6.68, 40.6], [-0.93, 5.72, 40.6], [-1.89, 8.6, 40.6], [-2.85, 1.88, 40.6], [0.03, 7.64, 39.02], [-1.89, 3.8, 39.02], [-4.77, 7.64, 37.43], [-1.89, 8.6, 37.43], [-0.93, 5.72, 37.43], [-3.81, 4.76, 37.43], [0.99, 4.76, 35.84], [-2.85, 6.68, 35.84], [-3.8, 4.77, 34.29], [-0.92, 5.72, 34.24], [0.02, 2.83, 34.29], [-4.78, 7.65, 34.27], [0.03, 7.64, 32.64], [-1.89, 3.8, 32.71], [-4.84, 7.67, 31.12], [-1.91, 8.56, 31.03], [-0.85, 5.68, 31.03], [1.97, 6.72, 31.03], [-2.92, 6.65, 29.67]], "largest_force_eV_per_A": 0.057}, "notes_on_the_results": {"warnings": ["ErNiSb's bare levels, and so the dipole, are those of its partly filled plane, and may be far from a real surface's. So may the line-up, where the crystals hardly bond."]}, "run_times": ["structure search with the learned potential PET-MAD and D3 (186 atoms): 239 s on 16 vCPUs (AMD EPYC).", "r²SCAN+rVV10 potentials and edges of a bulk crystal in our DFT code, 2 runs (3 to 6 atoms): 5 s each on 16 vCPUs (AMD EPYC).", "HSE06 band edges of a bulk crystal in our DFT code (6 atoms): 5 s on 16 vCPUs (AMD EPYC).", "HSE06 band edges of a bulk crystal in our DFT code (3 atoms): 26 s on 16 vCPUs (AMD EPYC).", "r²SCAN+rVV10 relaxation of a slab in our DFT code, 3 runs (90 to 186 atoms): 28 to 2,033 s each on 16 vCPUs (Intel Xeon).", "r²SCAN+rVV10 single point of a slab in our DFT code (186 atoms): 800 s on 60 vCPUs (Intel Xeon).", "r²SCAN+rVV10 single point of a slab in our DFT code, 2 runs (90 to 96 atoms): 128 to 144 s each on 16 vCPUs (Intel Xeon)."]}